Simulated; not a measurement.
{"material": "amorphous Si₄₂Y₄₀La₁₈ oxynitride with 22% N", "family": "silicate, aluminate and oxynitride glasses", "design": {"Al": 0, "Mg": 0, "Sr": 0, "La": 18, "Y": 40, "Sc": 0, "Ta": 0, "Ti": 0, "nitrogen": 22}, "nominal_atomic_percent": {"Si": 16.53, "Y": 15.74, "La": 7.08, "O": 47.3, "N": 13.34}, "method": "One small cell of this glass, which a learned potential quenched from the melt. r²SCAN in the DFT code relaxed the atoms without spin, in a cell whose volume the potential had set, and HSE06 was run on the result. A gap lies between a cell's highest filled and lowest empty levels at Γ, so tail and defect states count. The formation energy is from the elements' crystals and O₂ and N₂ molecules, with no correction. The quench is many orders of magnitude faster than any real melt's, and the glass has no hydrogen or pores, so a deposited film may be denser or lighter. This composition may crystallise, unmix or lose nitrogen when it is really melted.", "check_against_measurements": "None of these values has been checked against measurements.", "atoms_in_the_cell": {"La": 5, "N": 11, "O": 37, "Si": 14, "Y": 12}, "shows_crystalline_order": false, "formation_energy_ev_per_atom": -2.934, "r2scan_gap_ev": 3.511, "hse06_gap_ev": 4.394, "relaxation": {"converged": true, "steps": 11, "energy_change_ev": -0.169, "largest_force_left_ev_per_angstrom": 0.051}, "structure_from_the_learned_potential": {"cubic_cell_side_angstrom": 10.28, "positions_angstrom": {"La": [[2.372, 6.6, 5.752], [5.68, 2.059, 7.325], [2.066, 3.985, 9.251], [0.668, 2.529, 2.345], [1.117, 8.132, 9.806]], "N": [[7.173, 6.395, 2.899], [9.74, 10.063, 9.338], [8.573, 9.368, 6.856], [4.542, 3.681, 2.261], [5.693, 6.556, 9.956], [0.787, 0.343, 3.646], [0.572, 2.228, 10.187], [2.008, 0.092, 8.643], [1.023, 8.968, 6.005], [4.637, 1.255, 3.059], [3.575, 1.428, 0.513]], "O": [[6.387, 1.945, 1.091], [3.333, 2.34, 8.148], [1.2, 9.496, 1.362], [9.16, 8.731, 2.481], [6.04, 10.158, 6.505], [4.116, 7.136, 1.961], [7.221, 9.253, 4.375], [1.126, 4.698, 1.307], [1.237, 6.191, 3.791], [9.356, 6.995, 5.595], [7.858, 1.294, 5.299], [9.93, 3.02, 4.706], [2.912, 6.018, 10.235], [4.921, 3.131, 5.208], [2.597, 0.511, 5.867], [1.386, 4.682, 6.873], [7.632, 1.2, 8.461], [7.506, 2.988, 3.483], [7.271, 8.943, 9.245], [3.687, 8.494, 10.134], [4.118, 5.821, 4.474], [2.997, 8.901, 3.99], [3.193, 8.39, 7.314], [5.182, 4.578, 7.916], [5.928, 9.186, 2.001], [0.002, 7.38, 7.859], [2.572, 3.111, 3.956], [10.061, 4.902, 9.314], [8.981, 3.999, 1.399], [0.306, 1.875, 7.538], [9.522, 6.624, 0.955], [4.731, 0.285, 8.589], [9.139, 0.912, 1.892], [6.982, 4.109, 9.877], [7.368, 5.878, 7.886], [5.602, 7.331, 6.073], [7.82, 3.912, 6.015]], "Si": [[4.77, 2.106, 1.508], [2.239, 9.67, 7.089], [10.212, 9.946, 2.324], [6.285, 5.273, 8.958], [8.321, 2.847, 4.876], [4.176, 6.997, 0.301], [0.532, 1.059, 8.957], [9.944, 5.086, 0.639], [9.823, 8.251, 6.548], [1.814, 9.806, 4.657], [8.311, 9.963, 8.494], [7.444, 10.012, 5.762], [3.428, 1.012, 9.163], [4.205, 2.773, 3.777]], "Y": [[3.594, 9.656, 1.883], [6.763, 4.444, 1.941], [5.385, 8.505, 7.959], [9.369, 5.312, 7.249], [5.882, 5.216, 5.901], [5.562, 7.709, 3.844], [1.487, 2.671, 5.947], [9.37, 6.767, 3.387], [7.371, 7.884, 0.946], [6.989, 0.663, 2.914], [2.907, 5.385, 2.6], [8.43, 2.225, 10.264]]}}, "structure_relaxed_by_dft": {"cubic_cell_side_angstrom": 10.28, "positions_angstrom": {"La": [[2.352, 6.584, 5.695], [5.632, 2.041, 7.37], [2.054, 4.052, 9.092], [0.928, 2.397, 2.114], [1.007, 8.218, 9.972]], "N": [[7.176, 6.406, 2.831], [9.709, 10.141, 9.389], [8.616, 9.4, 6.858], [4.545, 3.661, 2.247], [5.632, 6.662, 9.892], [0.708, 0.377, 3.834], [0.616, 2.255, 10.074], [2.024, 0.062, 8.673], [1.077, 8.917, 6.084], [4.654, 1.241, 3.104], [3.556, 1.346, 0.604]], "O": [[6.376, 1.92, 1.091], [3.405, 2.328, 8.31], [1.216, 9.718, 1.472], [9.24, 8.687, 2.457], [6.096, 10.185, 6.493], [4.176, 7.138, 1.98], [7.29, 9.257, 4.367], [1.125, 4.637, 1.269], [1.267, 6.242, 3.724], [9.42, 7.016, 5.617], [7.89, 1.318, 5.232], [9.856, 3.119, 4.516], [2.928, 5.973, 0.032], [4.932, 3.126, 5.22], [2.624, 0.486, 5.913], [1.289, 4.62, 6.808], [7.636, 1.225, 8.442], [7.366, 3.037, 3.502], [7.301, 8.941, 9.215], [3.508, 8.5, 10.246], [4.129, 5.842, 4.453], [2.944, 8.891, 4.007], [3.304, 8.363, 7.294], [5.076, 4.67, 7.895], [5.968, 9.189, 2.0], [10.253, 7.416, 7.954], [2.59, 3.096, 3.939], [10.006, 4.865, 9.294], [8.953, 3.944, 1.343], [0.322, 1.774, 7.447], [9.555, 6.572, 0.958], [4.751, 0.222, 8.636], [9.158, 0.93, 1.953], [6.838, 4.142, 9.859], [7.312, 5.903, 7.886], [5.71, 7.321, 6.018], [7.84, 3.925, 6.016]], "Si": [[4.773, 2.071, 1.539], [2.316, 9.624, 7.136], [10.199, 9.985, 2.468], [6.198, 5.325, 8.938], [8.285, 2.896, 4.821], [4.129, 7.032, 0.319], [0.559, 1.051, 8.892], [9.938, 5.026, 0.626], [9.857, 8.256, 6.604], [1.806, 9.797, 4.733], [8.315, 9.988, 8.486], [7.512, 10.042, 5.743], [3.447, 0.952, 9.237], [4.219, 2.779, 3.79]], "Y": [[3.631, 9.637, 1.958], [6.741, 4.427, 1.884], [5.486, 8.471, 7.88], [9.328, 5.35, 7.273], [5.867, 5.195, 5.89], [5.609, 7.683, 3.828], [1.284, 2.597, 5.758], [9.379, 6.734, 3.397], [7.356, 7.877, 0.934], [6.968, 0.711, 2.966], [2.92, 5.396, 2.548], [8.45, 2.137, 0.009]]}}, "run_times": ["a learned potential's quench at 7 K/ps in LAMMPS, 4 melts to a run, 4 runs (399 to 401 atoms): 3,152 to 3,879 s each on 4 vCPUs (AMD EPYC).", "a learned potential's quench of 6 small cells in LAMMPS (81 atoms): 226 s on 4 vCPUs (AMD EPYC).", "r²SCAN relaxation, 6 runs (79 to 84 atoms): 33 to 78 s each on 16 vCPUs (AMD EPYC, Intel Xeon).", "r²SCAN single point, 6 runs (79 to 84 atoms): 5 to 15 s each on 16 vCPUs (AMD EPYC, Intel Xeon).", "HSE06 single point, 6 runs (79 to 84 atoms): 13 to 27 s each on 16 vCPUs (AMD EPYC, Intel Xeon)."]}